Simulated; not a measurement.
{"material": "P-1 HfZrO₄(001) [baddeleyite (001)] on Pbcm TlF(100)", "family": "junctions of semiconductors and insulators", "design": {"substrate": "TlF", "film": "HfZrO4", "fit": 1}, "method": "One abrupt interface between two stoichiometric slabs in vacuum, at 0 K, with the film strained to the substrate. Indices are on the axes of each space group's standard setting. Each crystal was relaxed beforehand in r²SCAN+rVV10 in VASP. The learned potential PET-MAD ranked its faces and endings, and with D3 chose the arrangement, and but for magnetic metals and some other magnets set the film's thinning and inner displacements and each slab's far face, which DFT holds as they are. r²SCAN+rVV10 in our DFT code (PAW, 480 eV, dipole correction) relaxed up to 6 Å on each side of the interface, and the same atoms of each slab alone, for up to three pairs of endings. The values are those of the pair with the highest work of separation less the cost of its two cuts, which is the potential's less what the bare slabs gain in DFT. Band edges are those of the unstrained bulk crystals in HSE06, plus any spin–orbit shift from r²SCAN in VASP, lined up by the atoms' potentials in each slab's middle, and followed to the interface along any field there.", "check_against_measurements": {"summary": "The valence offsets were compared with published measurements on 103 pairs, whatever face was measured, and the conduction offsets on 40, many of them derived from measured gaps. They were 0.91 and 0.93 eV off (root mean square). Half of the valence offsets were within 0.38 eV, but 19 missed by over 1 eV, and the worst by 3.9 eV. Sorted afterwards, those with a face that is said to be made neutral by a partly filled plane, or with a warning of a field, did no better than predicting no change, and those with a gap of over 6 eV were about 1.2 eV off. The work and the dipole are unchecked. About a fifth of the library was added after this comparison: most of its magnets, ordered alloys and semimetals, every crystal of over 24 atoms, and those with Pr, Nd or a noble gas.", "properties": {"valence offset": {"bar": "missed, with a mean error in a change of 0.92 eV, against a bar of 0.35 and 1.76 for predicting no change", "least_change_taken_as_resolved": "0.95 eV"}, "conduction offset": {"bar": "missed, with a mean error in a change of 0.70 eV, against a bar of 0.35 and 1.42 for predicting no change", "least_change_taken_as_resolved": "0.95 eV"}}}, "warnings": ["HfZrO₄ is a small ordered cell, which stands for a crystal whose mixed atoms are usually disordered. Its gap and band edges may differ from a random one's by a few tenths of an eV.", "Nothing tests how far the two crystals would react in time, or whether this interface could be grown. Other faces, endings or oxygen contents can give very different values."], "caution": "Some of these results are doubtful; see the notes after them.", "substrate": {"formula": "TlF", "space_group": "Pbcm", "lattice_lengths_A": [6.046, 5.356, 5.044], "face": "(100)", "cells_in_the_ending": 1, "outer_planes_before_relaxing": "Tl₂, F₂ at 0.8 Å, F₂ at 2.4 Å", "on_the_relaxed_bare_face": "each element's outermost atom lies at a depth of 0.0 Å for Tl and 0.8 Å for F", "hse06_gap_eV": 3.49, "r2scan_rvv10_gap_without_spin_orbit_coupling_eV": 3.12, "spin_orbit_coupling_included": true, "bare_ionisation_energy_eV": 6.1, "bare_electron_affinity_eV": 2.6}, "film": {"formula": "HfZrO4", "space_group": "P-1", "lattice_lengths_A": [5.118, 5.194, 5.295], "face": "(001)", "cells_in_the_ending": 1, "outer_planes_before_relaxing": "O, ZrO at 0.8 Å, HfO at 1.6 Å, O₂ at 2.5 Å (the cut goes through a plane of O₂, and leaves it partly filled, with O)", "on_the_relaxed_bare_face": "each element's outermost atom lies at a depth of 0.0 Å for O, 0.9 Å for Zr and 1.2 Å for Hf", "note": "The lattice lengths are the unstrained crystal's, and the bare levels the strained film's.", "hse06_gap_eV": 5.37, "r2scan_rvv10_gap_without_spin_orbit_coupling_eV": 4.29, "spin_orbit_coupling_included": true, "bare_ionisation_energy_eV": 8.22, "bare_electron_affinity_eV": 2.85}, "fit": "1 cell of HfZrO₄(001) on 1 of TlF(100), with [100] along [001], in 27.0 Å² and 72 atoms; the film is strained by +3.1% and −1.5% in the plane and −1.1% along its normal", "values": {"valence_offset_eV": -1.09, "conduction_offset_eV": 0.78, "work_of_separation_J_per_m2": 0.51, "shortest_distance_across_A": 2.94, "interface_dipole_eV": 1.03, "alignment": "straddling (type I), with the lower conduction edge in TlF and the higher valence edge in TlF"}, "standard_errors": {}, "definitions": {"valence_offset_eV": "The film's valence edge less the substrate's.", "conduction_offset_eV": "The film's conduction edge less the substrate's.", "work_of_separation_J_per_m2": "The energy to part the interface into two relaxed slabs, with the film still strained.", "shortest_distance_across_A": "The shortest distance between an atom of the substrate and one of the film.", "interface_dipole_eV": "How far joining raises the film's levels against the substrate's, from where a common vacuum level puts them."}, "search": ["the learned potential PET-MAD, with D3's dispersion, relaxed 32 placings of 2 pairs of endings, and has a work of separation of 0.53 J/m² for this one", "TlF ends, before relaxing and in one cell of its face, in Tl₂, F₂ at 0.8 Å, F₂ at 2.4 Å", "HfZrO₄ ends, before relaxing and in one cell of its face, in O, ZrO at 0.8 Å, HfO at 1.6 Å, O₂ at 2.5 Å (the cut goes through a plane of O₂, and leaves it partly filled, with O)", "HfZrO₄'s indices are on its ordered cell's axes, and its (001) is the (001) face of its parent baddeleyite"], "other_endings": ["in the same DFT with HfZrO₄ ending in O, HfO at 0.8 Å, ZrO at 1.5 Å, O₂ at 2.5 Å (the cut goes through a plane of O₂, and leaves it partly filled, with O), which ranks 0.04 J/m² behind: valence offset −1.15 eV, conduction offset +0.72 eV, dipole +1.04 eV and work of separation 0.50 J/m², with a bare ionisation energy of 8.29 eV for HfZrO₄ and O–F nearest across (its joined cell's furthest atom, of O, moved 0.52 Å)"], "bonding": "shortest distance across 2.94 Å (O–F, the film's atom first); contacts within 1.17 times their covalent radii and 0.7 Å of both atoms' shortest: Zr–Tl 7.4 per nm² at 3.37–3.53 Å, Hf–Tl 3.7 per nm² at 3.72 Å", "structure": {"cell_A": [[5.044, 0.0, 0.0], [0.0, 5.356, 0.0], [0.0, 0.0, 51.2]], "symbols": "Tl Tl F F F F Tl Tl Tl Tl F F F F Tl Tl Tl Tl F F F F Tl Tl O O Zr Hf O O O O Hf Zr O O O O Zr Hf O O O O Hf Zr O O O O Zr Hf O O O O Hf Zr O O O O Zr Hf O O O O Hf Zr O O", "substrate_atoms": 24, "positions_from_the_learned_potential_A": [[1.26, 2.63, 6.77], [3.78, 0.07, 6.76], [1.27, 5.04, 7.52], [3.79, 3.02, 7.52], [3.78, 0.34, 9.18], [1.26, 2.35, 9.19], [3.78, 2.74, 9.94], [1.26, 5.29, 9.94], [1.26, 2.61, 12.86], [3.78, 0.07, 12.86], [1.26, 5.02, 13.61], [3.78, 3.01, 13.61], [3.78, 0.34, 15.28], [1.26, 2.34, 15.28], [3.78, 2.75, 16.03], [1.26, 5.29, 16.03], [1.27, 2.65, 18.9], [3.81, 0.1, 19.0], [1.31, 5.01, 19.78], [3.78, 3.04, 19.66], [3.85, 0.34, 21.38], [1.17, 2.26, 21.24], [3.81, 2.79, 22.1], [1.31, 0.03, 22.16], [3.99, 0.39, 44.44], [1.18, 3.14, 44.04], [2.79, 4.42, 43.53], [0.06, 1.66, 43.27], [1.59, 0.45, 42.82], [3.54, 2.8, 42.38], [3.93, 0.02, 41.89], [0.75, 2.32, 41.28], [2.47, 1.21, 40.97], [4.67, 3.88, 40.6], [1.32, 5.01, 40.29], [3.11, 2.75, 39.64], [3.58, 0.21, 39.35], [0.31, 3.31, 38.61], [2.05, 4.38, 38.38], [4.23, 1.69, 37.97], [0.92, 0.63, 37.74], [2.69, 2.84, 36.99], [3.19, 0.08, 36.79], [4.95, 2.3, 36.03], [1.64, 1.23, 35.8], [3.82, 3.91, 35.4], [0.52, 4.98, 35.17], [2.25, 2.75, 34.41], [2.77, 0.2, 34.2], [4.5, 3.32, 33.44], [1.2, 4.39, 33.21], [3.38, 1.71, 32.81], [0.07, 0.64, 32.57], [1.84, 2.85, 31.82], [2.34, 0.09, 31.62], [4.1, 2.31, 30.87], [0.79, 1.25, 30.64], [2.97, 3.92, 30.23], [4.71, 4.99, 30.0], [1.43, 2.74, 29.25], [1.91, 0.2, 28.97], [3.7, 3.3, 28.31], [0.36, 4.4, 28.02], [2.55, 1.74, 27.65], [4.28, 0.64, 27.36], [1.08, 2.91, 26.7], [1.49, 0.11, 26.24], [3.41, 2.48, 25.77], [4.97, 1.26, 25.39], [2.22, 3.87, 25.05], [3.87, 5.15, 24.6], [1.0, 2.5, 24.16]], "relaxed_positions_A": [[1.26, 2.63, 6.77], [3.78, 0.07, 6.76], [1.27, 5.04, 7.52], [3.79, 3.02, 7.52], [3.78, 0.34, 9.18], [1.26, 2.35, 9.19], [3.78, 2.74, 9.94], [1.26, 5.29, 9.94], [1.26, 2.61, 12.86], [3.78, 0.07, 12.86], [1.26, 5.02, 13.61], [3.78, 3.01, 13.61], [3.78, 0.34, 15.28], [1.26, 2.34, 15.28], [3.78, 2.75, 16.03], [1.26, 5.29, 16.03], [1.29, 2.66, 18.89], [3.82, 0.11, 18.99], [1.32, 5.01, 19.81], [3.81, 3.04, 19.67], [3.86, 0.35, 21.38], [1.19, 2.24, 21.24], [3.84, 2.8, 22.08], [1.32, 0.04, 22.16], [3.98, 0.38, 44.42], [1.17, 3.13, 44.02], [2.77, 4.41, 43.52], [0.04, 1.65, 43.25], [1.58, 0.44, 42.8], [3.52, 2.79, 42.36], [3.92, 0.01, 41.87], [0.74, 2.31, 41.26], [2.46, 1.2, 40.95], [4.66, 3.87, 40.58], [1.31, 5.0, 40.27], [3.1, 2.74, 39.62], [3.57, 0.2, 39.33], [0.3, 3.3, 38.59], [2.04, 4.37, 38.36], [4.21, 1.68, 37.95], [0.91, 0.62, 37.72], [2.67, 2.83, 36.97], [3.17, 0.07, 36.77], [4.94, 2.29, 36.02], [1.63, 1.22, 35.79], [3.8, 3.89, 35.38], [0.51, 4.96, 35.15], [2.24, 2.74, 34.39], [2.75, 0.19, 34.18], [4.49, 3.31, 33.42], [1.19, 4.38, 33.2], [3.36, 1.7, 32.79], [0.06, 0.63, 32.55], [1.82, 2.84, 31.8], [2.32, 0.08, 31.6], [4.09, 2.3, 30.85], [0.78, 1.24, 30.62], [2.95, 3.91, 30.21], [4.7, 4.98, 29.98], [1.42, 2.73, 29.24], [1.9, 0.19, 28.96], [3.68, 3.3, 28.29], [0.34, 4.4, 28.0], [2.54, 1.73, 27.63], [4.27, 0.65, 27.37], [1.06, 2.91, 26.69], [1.48, 0.11, 26.24], [3.39, 2.45, 25.76], [4.95, 1.24, 25.38], [2.19, 3.85, 25.03], [3.86, 5.11, 24.64], [0.98, 2.47, 24.16]], "largest_force_eV_per_A": 0.063}, "notes_on_the_results": {"warnings": ["HfZrO₄'s bare levels, and so the dipole, are those of its partly filled plane, and may be far from a real surface's. So may the line-up, where the crystals hardly bond."]}, "run_times": ["structure search with the learned potential PET-MAD and D3 (72 atoms): 246 s on 16 vCPUs (Intel Xeon).", "r²SCAN+rVV10 potentials and edges of a bulk crystal in our DFT code, 2 runs (8 to 12 atoms): 4 to 6 s each on 16 vCPUs (AMD EPYC).", "HSE06 band edges of a bulk crystal in our DFT code, 2 runs (8 to 12 atoms): 8 to 9 s each on 16 vCPUs (AMD EPYC).", "r²SCAN+rVV10 relaxation of a slab in our DFT code, 5 runs (24 to 72 atoms): 19 to 216 s each on 16 vCPUs (AMD EPYC, Intel Xeon).", "r²SCAN+rVV10 single point of a slab in our DFT code, 5 runs (24 to 72 atoms): 8 to 79 s each on 16 vCPUs (AMD EPYC, Intel Xeon)."]}